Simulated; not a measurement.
{"title": "Diffusion of Ar through fcc Co, as an interstitial", "series": ["Ar in elemental metals, between the sites", "Light impurities in fcc Co, between the sites"], "method": "Plane-wave PAW DFT in VASP 6.6.1, in a neutral periodic cell of the ideal crystal, of fixed size, with no spin–orbit coupling. The crystal is treated as wholly ferromagnetic, even above its Curie point, and RPBE leads since r²SCAN overstates such metals' magnetism. No other magnetic order was tried. The learned potentials PET-OMat-S 1.0 and PET-MAD-S 1.6 proposed structures and shaped the optimiser's steps, and give none of the values. RPBE relaxed them with quicker settings: a coarse 2×2×2 k-mesh, a smearing of 0.2 eV, a cutoff of 400 eV, and softer PAW datasets, some with fewer semicore shells. Those also gave the guest's force constants, by central differences with the host held still. Its final energies are single points at 500 eV, with the recommended or harder datasets, on a 6×6×6 mesh in the coarse mesh's density (Harris's energy), extrapolated from a smearing of 0.1 eV to none. For those each structure was given any symmetry that it had within 0.1 Å, and stretched to those datasets' lattice, which was relaxed at 800 eV. r²SCAN and PBEsol gave single points at those structures on the coarse mesh, stretched to each one's own lattice, and take RPBE's correction for the mesh and its force constants. Each relaxed its own gases and elements.", "search": "Between them the potentials found 11 forms and tried 86 paths. RPBE's runs on those that could matter numbered 25 for single points, 3 for relaxations and 7 for searches for saddles. Each new saddle that converged was followed down to its ends. Twenty random cases were searched again, harder and from another seed but with the same potentials. They gave no path that was over 0.02 eV (1%) lower. The guest may push out a host atom that stays near, but the crystal has no other defect. In a real film, grain boundaries are often much faster than the lattice.", "definitions": "A migration barrier is the highest saddle of the lowest path found on which the guest can travel without end in those directions, over its lowest form. Directions are on the conventional cell's three axes. The diffusivity is a lone interstitial's, from harmonic transition-state theory for each hop found, summed over the crystal's network of them. It counts only the guest's own vibrations, and leaves out the host's, tunnelling, recrossing, expansion, melting and changes of phase. The theory fails where a barrier is under a few kT, and an error of 0.1 eV is 0.75 decades at 400 °C. The activation energy and D₀ are those of the tangent to ln D against 1/kT. The permeability is the interstitials' steady flux times a film's thickness, with 1 bar of each named gas on one side and no guest on the other. It assumes a dilute solution, surfaces in equilibrium with the gases, and that no compound of the guest forms, so under a reactive gas it's only a coefficient, to be scaled down to the guest's real activity. A relaxation volume is the defect's swelling of the crystal at a fixed shape: the rise in the cell's pressure times its volume, over the bulk modulus for an even scaling of the perfect crystal. A free crystal's can differ much where the crystal is anisotropic or its atoms shift under pressure, and a small one even in sign. The strain energy is roughly what the even swelling would release, and hasn't been taken off.", "known_errors": "We found no sound measurement for this sort of guest and host, so these values are unchecked. In tests, a still finer mesh moved barriers by up to 0.04 eV (3%) in eight cases, harder datasets at 600 eV by up to 0.01 eV (1%) in six, and a self-consistent density by as much in five. The fine mesh's own correction can be 0.2 eV (about 10%), so the path that the coarse one chose may not be quite the lowest. The cell's size wasn't tested. Relaxation volumes come from the coarse mesh, and were up to 12% off for five interstitials, and probably about 20% for copper's vacancy, though one doubtful test gave 50%. A hop that seemed to lie well under the highest had only one single point, which can miss its top.", "doubts": ["Some of these results are doubtful; see the notes after them."], "host": {"name": "fcc Co", "structure": "face-centred cubic", "space_group": "Fm-3m (225)", "RPBE lattice constants, Å": [3.554, 3.554, 3.554], "RPBE bulk modulus, under a uniform stretch with no relaxation, GPa": 189, "supercell": "108 sites, about 10 Å or more from their images", "moment, μB per atom": {"RPBE": 1.71, "r²SCAN": 1.88, "PBEsol": 1.6}}, "traps": "In RPBE, a vacancy binds this guest by 4.69 eV. With vacancies in equilibrium, RPBE has only about 10^-22 of the guests as interstitials at 400 °C. So a measured diffusivity would be that much lower, unless the guest moves faster with vacancies, which wasn't calculated. Such traps lower the effective diffusivity, but not the steady permeation by interstitials.", "values": {"migration barrier in all three dimensions, eV": {"static": {"RPBE": 0.39, "r²SCAN": 0.68, "PBEsol": 0.4}, "with zero-point energies": {"RPBE": 0.36, "r²SCAN": 0.66, "PBEsol": 0.37}}, "agreement": "RPBE, r²SCAN and PBEsol put the lowest static barrier from 0.39 to 0.68 eV, a spread of 74% of RPBE's value. Only RPBE is at its own minimum and saddle, which may explain part of that.", "diffusivity": {"log₁₀ D, with D in m²/s": {"100 °C": {"RPBE": -12.0, "r²SCAN": -15.3, "PBEsol": -11.4}, "400 °C": {"RPBE": -10.2, "r²SCAN": -11.2, "PBEsol": -9.1}, "800 °C": {"RPBE": -9.3, "r²SCAN": -9.3, "PBEsol": -8.2}}, "activation energy at 400 °C, eV": {"RPBE": 0.3, "r²SCAN": 0.68, "PBEsol": 0.38}, "log₁₀ D₀ at 400 °C, with D₀ in m²/s": {"RPBE": -7.9, "r²SCAN": -6.1, "PBEsol": -6.2}}, "log₁₀ of the permeability, in atoms m⁻¹ s⁻¹": {"under Ar": {"100 °C": {"RPBE": -135.0, "r²SCAN": -147.9, "PBEsol": -134.2}, "400 °C": {"RPBE": -67.8, "r²SCAN": -74.9, "PBEsol": -67.3}, "800 °C": {"RPBE": -36.6, "r²SCAN": -41.0, "PBEsol": -36.3}}}}, "the lowest form, in RPBE": {"form": "The guest lies 1.54 Å from the nearest site, which is one of Co.", "guest's nearest atoms' distances, Å": {"Co": [2.1, 2.1, 2.1, 2.1]}, "guest's Bader charge, e": -0.25, "guest's Bader volume, Å³": 12.2, "guest's moment, μB": 0.06, "change in the cell's moment, μB": -1.2, "quanta of the guest's vibrations, meV": [42, 42, 42], "relaxation volume, Å³": 26.2, "strain energy of the fixed cell, eV": 0.33, "atoms around the guest (x y z from it, Å)": "Co 1.21 1.21 1.21; Co -1.21 -1.21 1.21; Co 1.21 -1.21 -1.21; Co -1.21 1.21 -1.21; Co 0.91 0.91 -2.71; Co -0.91 -0.91 -2.71; Co 0.91 -0.91 2.71; Co -0.91 0.91 2.71; Co -2.71 0.91 0.91; Co 2.71 -0.91 0.91; Co 0.91 -2.71 0.91; Co -0.91 2.71 0.91; Co -2.71 -0.91 -0.91; Co 2.71 0.91 -0.91; Co 0.91 2.71 -0.91; Co -0.91 -2.71 -0.91"}, "the highest saddle for travel in all three dimensions, in RPBE": {"on a hop in which": "the guest moves 1.26 Å", "form": "The guest lies 1.14 Å from the nearest site, which is one of Co. Site with no atom of its own within 0.7 Å: Co (1.1 Å from the guest). An atom of Co (2.1 Å from the guest) lies off the sites, or shares one.", "guest's nearest atoms' distances, Å": {"Co": [2.11, 2.14, 2.14, 2.41, 2.53, 2.53]}, "guest's Bader charge, e": -0.29, "guest's Bader volume, Å³": 12.7, "guest's moment, μB": 0.06, "change in the cell's moment, μB": -1.4, "quanta of the guest's vibrations across the path, meV": [34, 41], "relaxation volume, Å³": 27.4, "strain energy of the fixed cell, eV": 0.36, "atoms around the guest (x y z from it, Å)": "Co 1.97 -0.53 -0.53; Co -1.04 -0.61 1.77; Co -1.04 1.77 -0.61; Co 1.12 1.51 1.51; Co -0.89 -0.42 -2.33; Co -0.89 -2.33 -0.42; Co -2.68 -0.42 -0.42; Co 1.02 1.43 -2.27; Co 1.02 -2.27 1.43; Co -2.60 1.38 1.38; Co 0.99 -2.20 -2.20; Co 2.86 -0.42 1.56; Co 2.86 1.56 -0.42; Co 1.00 -0.42 3.17; Co 1.00 3.17 -0.42"}, "path": {"about": "These hops can be repeated without end, with any steps between forms that differ by under 0.35 Å, which are taken to have no barrier and aren't listed. Energies here are RPBE's with the quicker settings, which can be 0.1 eV or more off, over form A, which is the lowest. A form with no energy wasn't fully relaxed in DFT, and its shape may be a learned potential's.", "forms": {"A": {"energy, eV": 0.0, "form": "The guest lies 1.54 Å from the nearest site, which is one of Co.", "guest's nearest atoms' distances, Å": {"Co": [2.1, 2.1, 2.1, 2.1]}}, "B": {"energy, eV": null, "form": "The guest lies 1.1 Å from the nearest site, which is one of Co. Site with no atom of its own within 0.7 Å: Co (1.1 Å from the guest). An atom of Co (2.1 Å from the guest) lies off the sites, or shares one.", "guest's nearest atoms' distances, Å": {"Co": [2.08, 2.2, 2.2, 2.21, 2.21, 2.54]}}}, "hops": [{"from": "A", "to": "B", "in which": "the guest moves 1.26 Å", "top, eV": 0.4}, {"from": "B", "to": "A", "in which": "the guest moves 1.26 Å", "top, eV": 0.4}]}, "notes_on_the_results": {"doubts": ["The fixed cell holds 0.33 eV of strain with the lowest interstitial, and in a larger one its energy would probably be lower by half of that or more.", "The fixed cell holds 0.36 eV of strain with the highest saddle, and in a larger one its energy would probably be lower by half of that or more."]}, "run_times": ["a perfect crystal, relaxed in r²SCAN in VASP, 2 runs (1 to 2 atoms): 142 to 189 s each on 32 vCPUs (AMD EPYC, Intel Xeon).", "a perfect crystal, relaxed in PBEsol in VASP, 2 runs (1 to 2 atoms): 55 to 140 s each on 32 vCPUs (AMD EPYC).", "a perfect crystal, relaxed in RPBE in VASP, 3 runs (1 to 2 atoms): 42 to 172 s each on 32 vCPUs (AMD EPYC).", "a reference gas, relaxed in r²SCAN in VASP, with its vibrations (1 atoms): 55 s on 16 vCPUs (AMD EPYC).", "a reference gas, relaxed in PBEsol in VASP, with its vibrations (1 atoms): 25 s on 16 vCPUs (Intel Xeon).", "a reference gas, relaxed in RPBE in VASP, with its vibrations (1 atoms): 31 s on 16 vCPUs (AMD EPYC).", "single points in RPBE in VASP, with Bader charges by critic2, and RPBE's levels on the fine mesh, 4 runs (108 to 109 atoms): 2,041 to 6,136 s each on 32 vCPUs (AMD EPYC, Intel Xeon).", "a r²SCAN single point in VASP, on the coarse mesh, 4 runs (108 to 109 atoms): 3,742 to 6,093 s each on 16 vCPUs (AMD EPYC, Intel Xeon).", "a PBEsol single point in VASP, on the coarse mesh, 4 runs (108 to 109 atoms): 1,542 to 2,060 s each on 16 vCPUs (AMD EPYC, Intel Xeon).", "a search for forms and paths with the learned potential PET-OMat-S 1.0, which only proposes structures (109 atoms): 732 s on 8 vCPUs (AMD EPYC).", "a search for forms and paths with the learned potential PET-MAD-S 1.6, which only proposes structures (109 atoms): 771 s on 8 vCPUs (AMD EPYC).", "the choice of the next runs, with any further paths from the learned potential PET-OMat-S 1.0, 12 runs: 2 to 26 s each on 4 vCPUs (AMD EPYC, Intel Xeon).", "a RPBE single point in VASP, to screen a proposed structure, 25 runs (109 atoms): 1,095 to 3,098 s each on 16 vCPUs (AMD EPYC, Intel Xeon).", "a RPBE relaxation in VASP, with the guest's force constants, 3 runs (109 atoms): 3,269 to 3,748 s each on 32 vCPUs (AMD EPYC).", "a RPBE search for a saddle in VASP, with the guest's force constants and a descent to its ends, 5 runs (109 atoms): 2,511 to 14,260 s each on 32 vCPUs (AMD EPYC).", "a RPBE search for a saddle in VASP, from an elastic band, with the guest's force constants and a descent to its ends, 2 runs (109 atoms): 15,496 to 18,100 s each on 32 vCPUs (AMD EPYC)."]}